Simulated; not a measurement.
{"material": "P-3m1 TiSe₂(0001) on Pmn2₁ AgCd₂GaS₄(110)", "family": "metals on semiconductors and insulators", "design": {"substrate": "AgCd2GaS4", "film": "TiSe2", "fit": 1}, "method": "One abrupt interface between two stoichiometric slabs in vacuum, at 0 K, with the film strained to the substrate. Indices are on the axes of each space group's standard setting. Each crystal was relaxed beforehand in r²SCAN+rVV10 in VASP. The learned potential PET-MAD ranked its faces and endings, and with D3 chose the arrangement, and but for magnetic metals and some other magnets set the film's thinning and inner displacements and each slab's far face, which DFT holds as they are. r²SCAN+rVV10 in our DFT code (PAW, 480 eV, dipole correction) relaxed up to 6 Å on each side of the interface, and the same atoms of each slab alone, for up to three pairs of endings. The values are those of the pair with the highest work of separation less the cost of its two cuts, which is the potential's less what the bare slabs gain in DFT. Band edges are those of the unstrained bulk crystals in HSE06, plus any spin–orbit shift from r²SCAN in VASP, lined up by the atoms' potentials in each slab's middle, and followed to the interface along any field there.", "check_against_measurements": {"summary": "The barriers were compared with published measurements on 249 pairs, whatever face was measured and with a pair's two barriers related by its measured gap, and were 0.45 eV off for electrons and 0.53 for holes (root mean square), with the largest misses on wide gaps. Their differences between two substrates under one metal beat predicting none, though for electrons only narrowly without the gaps of over 5 eV, but those between two metals on one substrate didn't: they were 0.44 eV off against 0.38, though 70% of those measured at 0.2 eV or more had the right sign. The works were compared with those of 62 pairs, mostly from liquid drops on ceramics or glass and then raised by 28% (the median by which the solid metals' calculated surface energies exceed their liquids' measured surface tensions), and were 0.76 J/m² too high on average, most of all on nitrides, SiC and diamond, and their differences were worse than predicting none (1.04 against 0.54 J/m²). The dipole is unchecked. Where two metals' barriers were calculated to differ by 0.65 eV or more, the measured difference was typically a third of that, so a ranking of metals is the calculation's, and may not hold in real contacts. The 25 electron barriers that were calculated at 0.6 eV or less, with 1.5 eV or more for holes, were 0.5 eV too low on average. About a fifth of the library was added after this comparison: most of its magnets, ordered alloys and semimetals, every crystal of over 24 atoms, and those with Pr, Nd or a noble gas. Eleven electron barriers with those metals, seven of them Cr's, were then 0.77 eV off, or 0.43 without Cr on BN, which was 2.2 eV too low. Three more were stopped unfinished.", "properties": {"electron barrier": {"bar": "missed, with an error in a change of substrate of 0.63 eV, against a bar of 0.40 and 1.31 for predicting no change", "least_change_taken_as_resolved": "0.65 eV"}, "hole barrier": {"bar": "missed, with an error in a change of substrate of 0.80 eV, against a bar of 0.40 and 1.71 for predicting no change", "least_change_taken_as_resolved": "0.8 eV"}}, "failed": {"a barrier's change between two metals on one substrate": "an error of 0.44 eV, against a bar of 0.40 and 0.38 for predicting no change", "work of separation": "an error in a change of 1.04 J/m², against a bar of 0.45 and 0.54 for predicting no change"}}, "known_limit": "Against measurements of liquid metals on crystals with a gap, this method's works of separation did worse than predicting no change. They are those of ideal, clean faces, and can be many times the measured ones, above all on diamond, SiC and nitrides.", "warnings": ["Nothing tests how far the two crystals would react in time, or whether this interface could be grown. Other faces, endings or oxygen contents can give very different values."], "caution": "Some of these results are doubtful; see the notes after them.", "substrate": {"formula": "AgCd2GaS4", "space_group": "Pmn2_1", "lattice_lengths_A": [8.135, 6.902, 6.609], "face": "(110)", "cells_in_the_ending": 1, "outer_planes_before_relaxing": "AgS, CdS at 0.5 Å, CdS at 1.3 Å, GaS at 1.8 Å", "on_the_relaxed_bare_face": "each element's outermost atom lies at a depth of 0.0 Å for S, 0.6 Å for Ag, 1.0 Å for Cd and 1.7 Å for Ga", "hse06_gap_eV": 2.23, "r2scan_rvv10_gap_without_spin_orbit_coupling_eV": 1.56, "spin_orbit_coupling_included": true, "bare_ionisation_energy_eV": 6.52, "bare_electron_affinity_eV": 4.29}, "film": {"formula": "TiSe2", "space_group": "P-3m1", "lattice_lengths_A": [3.546, 3.546, 6.074], "face": "(0001)", "cells_in_the_ending": 1, "outer_planes_before_relaxing": "Se, Ti at 1.5 Å", "on_the_relaxed_bare_face": "each element's outermost atom lies at a depth of 0.0 Å for Se and 1.5 Å for Ti", "note": "The lattice lengths are the unstrained crystal's, and the bare levels the strained film's.", "bare_work_function_eV": 5.55}, "fit": "13 cells of TiSe₂(0001) on 2 of AgCd₂GaS₄(110), with [2-750] along [1-11], in 141.0 Å² and 238 atoms; the film is strained by +3.4% and −3.6% in the plane and +0.8% along its normal", "values": {"electron_barrier_eV": 1.32, "hole_barrier_eV": 0.91, "work_of_separation_J_per_m2": 0.24, "shortest_distance_across_A": 3.17, "interface_dipole_eV": -0.05}, "standard_errors": {"electron_barrier_eV": 0.12, "hole_barrier_eV": 0.12, "interface_dipole_eV": 0.12}, "definitions": {"electron_barrier_eV": "The substrate's conduction edge less the Fermi level.", "hole_barrier_eV": "The Fermi level less the substrate's valence edge.", "work_of_separation_J_per_m2": "The energy to part the interface into two relaxed slabs, with the film still strained.", "shortest_distance_across_A": "The shortest distance between an atom of the substrate and one of the film.", "interface_dipole_eV": "How far joining raises the film's levels against the substrate's, from where a common vacuum level puts them.", "standard_errors": "Rough allowances for tied endings, a field in a slab, charge in r²SCAN's bands or a semimetal's gap on the k-mesh. They aren't statistical, and leave out the method's own error."}, "search": ["the learned potential PET-MAD, with D3's dispersion, relaxed 32 placings, and has a work of separation of 0.27 J/m² for this one", "AgCd₂GaS₄ ends, before relaxing and in one cell of its face, in AgS, CdS at 0.5 Å, CdS at 1.3 Å, GaS at 1.8 Å", "TiSe₂ ends, before relaxing and in one cell of its face, in Se, Ti at 1.5 Å"], "other_endings": [], "bonding": "shortest distance across 3.17 Å (Se–Ag, the film's atom first); contacts within 1.17 times their covalent radii and 0.7 Å of both atoms' shortest: none", "structure": {"cell_A": [[6.609, 10.669, 0.0], [-6.609, 10.669, 0.0], [0.0, 0.0, 50.4]], "symbols": "Ag S Cd S Cd S Ga S S Ga S Cd S Cd S Ag Ag S Cd S Cd S Ga S S Ga S Cd S Cd S Ag Ag S Cd S Cd S Ga S S Ga S Cd S Cd S Ag Ag S Cd S Cd S Ga S S Ga S Cd S Cd S Ag Ag S Cd S Cd S Ga S S Ga S Cd S Cd S Ag Ag S Cd S Cd S Ga S S Ga S Cd S Cd S Ag Ag S Cd S Cd S Ga S S Ga S Cd S Cd S Ag Ag S Cd S Cd S Ga S S Ga S Cd S Cd S Ag Ag S Cd S Cd S Ga S S Ga S Cd S Cd S Ag Ag S Cd S Cd S Ga S S Ga S Cd S Cd S Ag Se Ti Se Se Ti Se Se Ti Se Se Ti Se Se Ti Se Se Ti Se Se Ti Se Se Ti Se Se Ti Se Se Ti Se Se Ti Se Se Ti Se Se Ti Se Se Ti Se Se Ti Se Se Ti Se Se Ti Se Se Ti Se Se Ti Se Se Ti Se Se Ti Se Se Ti Se Se Ti Se Se Ti Se Se Ti Se Se Ti Se", "substrate_atoms": 160, "positions_from_the_learned_potential_A": [[0.32, 2.09, 7.3], [-4.0, 12.1, 6.73], [-3.06, 14.14, 7.69], [-0.79, 14.96, 7.18], [0.24, 8.74, 8.56], [2.61, 8.67, 7.93], [-3.34, 10.79, 8.42], [-1.02, 10.85, 8.43], [2.23, 4.9, 9.28], [-0.05, 4.82, 9.22], [-0.81, 17.57, 9.82], [3.29, 7.12, 9.78], [-4.06, 11.59, 10.47], [0.01, 1.1, 10.58], [-0.79, 14.13, 10.92], [-3.33, 14.0, 11.0], [0.01, 7.91, 11.97], [2.54, 7.79, 12.11], [3.33, 10.18, 12.41], [5.87, 10.3, 12.52], [0.03, 4.17, 13.2], [2.57, 4.3, 13.3], [3.32, 6.41, 13.74], [-1.02, 17.07, 13.75], [-4.32, 11.09, 14.51], [0.01, 0.41, 14.52], [-0.74, 13.19, 14.97], [-3.27, 13.31, 15.07], [2.57, 7.19, 15.75], [0.03, 7.31, 15.86], [5.85, 9.69, 16.16], [3.31, 9.58, 16.3], [0.01, 3.45, 17.23], [-4.07, 14.0, 17.37], [3.33, 5.71, 17.67], [-0.74, 16.5, 17.78], [0.03, 10.38, 18.46], [2.57, 10.5, 18.56], [-3.29, 12.61, 19.01], [-1.02, 12.6, 19.02], [2.29, 6.62, 19.78], [0.01, 6.61, 19.79], [-0.74, 19.39, 20.23], [3.33, 8.85, 20.33], [-4.04, 13.4, 21.01], [0.03, 2.84, 21.12], [-0.76, 15.9, 21.42], [-3.3, 15.78, 21.56], [0.01, 9.65, 22.5], [2.54, 9.53, 22.64], [-3.27, 11.92, 22.93], [-0.74, 12.03, 23.04], [0.03, 5.91, 23.72], [2.57, 6.04, 23.82], [3.32, 8.15, 24.27], [-1.02, 18.81, 24.28], [-4.32, 12.83, 25.04], [0.01, 2.15, 25.05], [-0.74, 14.93, 25.5], [-3.27, 15.05, 25.6], [2.57, 8.93, 26.28], [0.03, 9.05, 26.39], [-0.76, 11.43, 26.68], [-3.3, 11.31, 26.82], [-0.06, 5.16, 27.82], [2.5, 5.08, 27.88], [3.3, 7.45, 28.23], [-0.76, 18.28, 28.28], [-0.06, 1.44, 29.03], [-4.14, 12.25, 28.99], [-3.39, 14.35, 29.54], [-1.1, 14.29, 29.49], [2.27, 8.34, 30.38], [-0.05, 8.41, 30.29], [5.91, 10.54, 30.9], [3.5, 10.48, 30.42], [2.52, 4.13, 31.6], [0.21, 4.92, 31.41], [-0.81, 17.74, 31.91], [3.44, 6.42, 31.62], [0.32, 12.76, 7.3], [2.61, 12.1, 6.73], [3.55, 14.14, 7.69], [-0.79, 4.29, 7.18], [0.24, 19.41, 8.56], [-4.0, 8.67, 7.93], [3.26, 10.79, 8.42], [5.59, 10.85, 8.43], [2.23, 15.56, 9.28], [-0.05, 15.49, 9.22], [-0.81, 6.9, 9.82], [-3.32, 7.12, 9.78], [2.55, 11.59, 10.47], [0.01, 11.77, 10.58], [-0.79, 3.46, 10.92], [3.28, 14.0, 11.0], [0.01, 18.58, 11.97], [-4.07, 7.79, 12.11], [-3.27, 10.18, 12.41], [-0.74, 10.3, 12.52], [0.03, 14.84, 13.2], [2.57, 14.97, 13.3], [-3.29, 6.41, 13.74], [-1.02, 6.4, 13.75], [2.29, 11.09, 14.51], [0.01, 11.08, 14.52], [-0.74, 2.52, 14.97], [3.33, 13.31, 15.07], [-4.04, 7.19, 15.75], [0.03, 17.98, 15.86], [-0.76, 9.69, 16.16], [-3.3, 9.58, 16.3], [0.01, 14.12, 17.23], [2.54, 14.0, 17.37], [-3.27, 5.71, 17.67], [-0.74, 5.83, 17.78], [0.03, 21.05, 18.46], [-4.04, 10.5, 18.56], [3.32, 12.61, 19.01], [-1.02, 1.93, 19.02], [2.29, 17.29, 19.78], [0.01, 17.28, 19.79], [-0.74, 8.72, 20.23], [-3.27, 8.85, 20.33], [2.57, 13.4, 21.01], [0.03, 13.51, 21.12], [-0.76, 5.23, 21.42], [3.31, 15.78, 21.56], [0.01, 20.32, 22.5], [-4.07, 9.53, 22.64], [3.33, 11.92, 22.93], [-0.74, 1.36, 23.04], [0.03, 16.58, 23.72], [2.57, 16.71, 23.82], [-3.29, 8.15, 24.27], [-1.02, 8.14, 24.28], [2.29, 12.83, 25.04], [0.01, 12.82, 25.05], [-0.74, 4.26, 25.5], [3.33, 15.05, 25.6], [-4.04, 8.93, 26.28], [0.03, 19.72, 26.39], [5.85, 11.43, 26.68], [3.31, 11.31, 26.82], [-0.02, 15.87, 27.8], [2.53, 15.75, 27.88], [-3.32, 7.46, 28.24], [-0.77, 7.6, 28.27], [-0.0, 12.08, 29.01], [2.52, 12.27, 29.02], [3.26, 14.38, 29.58], [-1.08, 3.66, 29.61], [-4.36, 8.36, 30.39], [-0.07, 19.1, 30.32], [-0.68, 10.53, 30.86], [-3.09, 10.48, 30.37], [2.46, 14.91, 31.59], [0.17, 15.65, 31.16], [-0.77, 7.09, 31.93], [-3.13, 6.48, 31.65], [-2.75, 8.73, 43.67], [-4.29, 7.4, 42.15], [-4.82, 9.33, 40.63], [-2.8, 8.82, 37.68], [-4.38, 7.44, 36.22], [-4.89, 9.37, 34.62], [-5.29, 11.19, 43.67], [-0.23, 20.53, 42.15], [5.85, 11.79, 40.63], [-5.34, 11.27, 37.64], [-0.29, 20.58, 36.14], [5.79, 11.85, 34.61], [-1.23, 2.99, 43.67], [3.84, 12.32, 42.15], [3.31, 14.25, 40.63], [-1.25, 3.04, 37.67], [3.8, 12.37, 36.16], [3.26, 14.32, 34.69], [-1.73, 12.01, 43.67], [-3.28, 10.68, 42.15], [-3.81, 12.61, 40.63], [-1.79, 12.08, 37.63], [-3.34, 10.71, 36.11], [-3.85, 12.67, 34.58], [2.33, 3.81, 43.67], [0.79, 2.47, 42.15], [0.26, 4.4, 40.63], [2.28, 3.86, 37.64], [0.75, 2.52, 36.11], [0.18, 4.48, 34.59], [-0.21, 6.27, 43.67], [-1.75, 4.94, 42.15], [-2.28, 6.86, 40.63], [-0.25, 6.33, 37.68], [-1.81, 4.99, 36.19], [-2.39, 6.92, 34.69], [-0.72, 15.3, 43.67], [-2.26, 13.96, 42.15], [-2.79, 15.89, 40.63], [-0.79, 15.34, 37.69], [-2.32, 13.99, 36.11], [-2.83, 15.99, 34.64], [3.35, 7.09, 43.67], [1.81, 5.76, 42.15], [1.28, 7.68, 40.63], [3.27, 7.15, 37.69], [1.77, 5.82, 36.14], [1.23, 7.75, 34.63], [0.81, 9.55, 43.67], [-0.73, 8.22, 42.15], [-1.26, 10.15, 40.63], [0.74, 9.63, 37.66], [-0.78, 8.26, 36.15], [-1.32, 10.18, 34.6], [0.3, 18.58, 43.67], [-1.24, 17.25, 42.15], [4.84, 8.51, 40.63], [0.23, 18.67, 37.71], [-1.28, 17.29, 36.2], [4.78, 8.57, 34.67], [4.37, 10.37, 43.67], [2.83, 9.04, 42.15], [2.29, 10.97, 40.63], [4.31, 10.44, 37.69], [2.77, 9.1, 36.17], [2.26, 11.03, 34.59], [1.82, 12.84, 43.67], [0.28, 11.5, 42.15], [-0.25, 13.43, 40.63], [1.76, 12.87, 37.67], [0.22, 11.54, 36.09], [-0.28, 13.51, 34.59], [2.84, 16.12, 43.67], [1.3, 14.78, 42.15], [0.77, 16.71, 40.63], [2.78, 16.18, 37.72], [1.25, 14.81, 36.2], [0.72, 16.77, 34.69]], "relaxed_positions_A": [[0.32, 2.09, 7.3], [-4.0, 12.1, 6.73], [-3.06, 14.14, 7.69], [-0.79, 14.96, 7.18], [0.24, 8.74, 8.56], [2.61, 8.67, 7.93], [-3.34, 10.79, 8.42], [-1.02, 10.85, 8.43], [2.23, 4.9, 9.28], [-0.05, 4.82, 9.22], [-0.81, 17.57, 9.82], [3.29, 7.12, 9.78], [-4.06, 11.59, 10.47], [0.01, 1.1, 10.58], [-0.79, 14.13, 10.92], [-3.33, 14.0, 11.0], [0.01, 7.91, 11.97], [2.54, 7.79, 12.11], [3.33, 10.18, 12.41], [5.87, 10.3, 12.52], [0.03, 4.17, 13.2], [2.57, 4.3, 13.3], [3.32, 6.41, 13.74], [-1.02, 17.07, 13.75], [-4.32, 11.09, 14.51], [0.01, 0.41, 14.52], [-0.74, 13.19, 14.97], [-3.27, 13.31, 15.07], [2.57, 7.19, 15.75], [0.03, 7.31, 15.86], [5.85, 9.69, 16.16], [3.31, 9.58, 16.3], [0.01, 3.45, 17.23], [-4.07, 14.0, 17.37], [3.33, 5.71, 17.67], [-0.74, 16.5, 17.78], [0.03, 10.38, 18.46], [2.57, 10.5, 18.56], [-3.29, 12.61, 19.01], [-1.02, 12.6, 19.02], [2.29, 6.62, 19.78], [0.01, 6.61, 19.79], [-0.74, 19.39, 20.23], [3.33, 8.85, 20.33], [-4.04, 13.4, 21.01], [0.03, 2.84, 21.12], [-0.76, 15.9, 21.42], [-3.3, 15.78, 21.56], [0.01, 9.65, 22.5], [2.54, 9.53, 22.64], [-3.27, 11.92, 22.93], [-0.74, 12.03, 23.04], [0.03, 5.91, 23.72], [2.57, 6.04, 23.82], [3.32, 8.15, 24.27], [-1.02, 18.81, 24.28], [-4.32, 12.83, 25.04], [0.01, 2.15, 25.05], [-0.74, 14.93, 25.5], [-3.27, 15.05, 25.6], [2.57, 8.93, 26.28], [0.03, 9.05, 26.39], [-0.76, 11.43, 26.68], [-3.3, 11.31, 26.82], [-0.06, 5.16, 27.82], [2.49, 5.08, 27.89], [3.3, 7.45, 28.22], [-0.76, 18.28, 28.29], [-0.05, 1.43, 29.02], [-4.13, 12.25, 29.0], [-3.38, 14.35, 29.54], [-1.1, 14.29, 29.49], [2.27, 8.35, 30.38], [-0.04, 8.42, 30.3], [5.92, 10.54, 30.9], [3.52, 10.48, 30.41], [2.53, 4.13, 31.61], [0.22, 4.92, 31.38], [-0.8, 17.74, 31.92], [3.45, 6.42, 31.61], [0.32, 12.76, 7.3], [2.61, 12.1, 6.73], [3.55, 14.14, 7.69], [-0.79, 4.29, 7.18], [0.24, 19.41, 8.56], [-4.0, 8.67, 7.93], [3.26, 10.79, 8.42], [5.59, 10.85, 8.43], [2.23, 15.56, 9.28], [-0.05, 15.49, 9.22], [-0.81, 6.9, 9.82], [-3.32, 7.12, 9.78], [2.55, 11.59, 10.47], [0.01, 11.77, 10.58], [-0.79, 3.46, 10.92], [3.28, 14.0, 11.0], [0.01, 18.58, 11.97], [-4.07, 7.79, 12.11], [-3.27, 10.18, 12.41], [-0.74, 10.3, 12.52], [0.03, 14.84, 13.2], [2.57, 14.97, 13.3], [-3.29, 6.41, 13.74], [-1.02, 6.4, 13.75], [2.29, 11.09, 14.51], [0.01, 11.08, 14.52], [-0.74, 2.52, 14.97], [3.33, 13.31, 15.07], [-4.04, 7.19, 15.75], [0.03, 17.98, 15.86], [-0.76, 9.69, 16.16], [-3.3, 9.58, 16.3], [0.01, 14.12, 17.23], [2.54, 14.0, 17.37], [-3.27, 5.71, 17.67], [-0.74, 5.83, 17.78], [0.03, 21.05, 18.46], [-4.04, 10.5, 18.56], [3.32, 12.61, 19.01], [-1.02, 1.93, 19.02], [2.29, 17.29, 19.78], [0.01, 17.28, 19.79], [-0.74, 8.72, 20.23], [-3.27, 8.85, 20.33], [2.57, 13.4, 21.01], [0.03, 13.51, 21.12], [-0.76, 5.23, 21.42], [3.31, 15.78, 21.56], [0.01, 20.32, 22.5], [-4.07, 9.53, 22.64], [3.33, 11.92, 22.93], [-0.74, 1.36, 23.04], [0.03, 16.58, 23.72], [2.57, 16.71, 23.82], [-3.29, 8.15, 24.27], [-1.02, 8.14, 24.28], [2.29, 12.83, 25.04], [0.01, 12.82, 25.05], [-0.74, 4.26, 25.5], [3.33, 15.05, 25.6], [-4.04, 8.93, 26.28], [0.03, 19.72, 26.39], [5.85, 11.43, 26.68], [3.31, 11.31, 26.82], [-0.03, 15.86, 27.79], [2.52, 15.75, 27.89], [-3.31, 7.46, 28.23], [-0.77, 7.6, 28.28], [-0.0, 12.08, 29.0], [2.52, 12.27, 29.03], [3.26, 14.38, 29.57], [-1.07, 3.66, 29.61], [-4.35, 8.35, 30.39], [-0.06, 19.11, 30.32], [-0.68, 10.53, 30.86], [-3.08, 10.48, 30.36], [2.46, 14.9, 31.59], [0.18, 15.65, 31.14], [-0.75, 7.09, 31.94], [-3.12, 6.46, 31.65], [-2.7, 8.68, 43.78], [-4.25, 7.34, 42.26], [-4.78, 9.27, 40.73], [-2.8, 8.82, 37.69], [-4.38, 7.45, 36.23], [-4.88, 9.36, 34.62], [-5.25, 11.14, 43.78], [-0.18, 20.47, 42.26], [5.9, 11.73, 40.73], [-5.34, 11.27, 37.65], [-0.29, 20.59, 36.15], [5.79, 11.85, 34.62], [-1.18, 2.93, 43.78], [3.89, 12.27, 42.26], [3.36, 14.19, 40.73], [-1.25, 3.04, 37.68], [3.78, 12.38, 36.18], [3.26, 14.31, 34.7], [-1.69, 11.96, 43.78], [-3.23, 10.63, 42.26], [-3.76, 12.55, 40.73], [-1.79, 12.08, 37.64], [-3.35, 10.72, 36.13], [-3.85, 12.67, 34.59], [2.38, 3.75, 43.78], [0.84, 2.42, 42.26], [0.31, 4.35, 40.73], [2.28, 3.87, 37.64], [0.74, 2.52, 36.12], [0.19, 4.47, 34.61], [-0.16, 6.21, 43.78], [-1.7, 4.88, 42.26], [-2.23, 6.81, 40.73], [-0.25, 6.33, 37.68], [-1.84, 4.99, 36.21], [-2.39, 6.92, 34.7], [-0.67, 15.24, 43.78], [-2.21, 13.91, 42.26], [-2.74, 15.84, 40.73], [-0.79, 15.34, 37.69], [-2.33, 14.01, 36.12], [-2.82, 15.99, 34.64], [3.4, 7.04, 43.78], [1.86, 5.7, 42.26], [1.32, 7.63, 40.73], [3.28, 7.15, 37.69], [1.75, 5.83, 36.14], [1.24, 7.76, 34.63], [0.85, 9.5, 43.78], [-0.69, 8.16, 42.26], [-1.22, 10.09, 40.73], [0.74, 9.63, 37.67], [-0.8, 8.27, 36.16], [-1.32, 10.18, 34.6], [0.35, 18.52, 43.78], [-1.2, 17.19, 42.26], [4.88, 8.45, 40.73], [0.23, 18.66, 37.71], [-1.31, 17.3, 36.2], [4.78, 8.58, 34.67], [4.41, 10.32, 43.78], [2.87, 8.98, 42.26], [2.34, 10.91, 40.73], [4.31, 10.44, 37.7], [2.78, 9.1, 36.17], [2.26, 11.03, 34.61], [1.87, 12.78, 43.78], [0.33, 11.45, 42.26], [-0.2, 13.37, 40.73], [1.76, 12.87, 37.68], [0.21, 11.54, 36.12], [-0.28, 13.51, 34.6], [2.89, 16.06, 43.78], [1.35, 14.73, 42.26], [0.82, 16.66, 40.73], [2.78, 16.17, 37.73], [1.23, 14.83, 36.2], [0.73, 16.77, 34.7]], "largest_force_eV_per_A": 0.05}, "notes_on_the_results": {"warnings": ["TiSe₂ has few states at its Fermi level, which its faces, strain or doping can therefore move, and it's calculated without spin–orbit coupling. On this k-mesh its slab shows a gap of 0.23 eV, within which that level is unsure, and the standard errors allow half of it."]}, "run_times": ["structure search with the learned potential PET-MAD and D3 (238 atoms): 312 s on 16 vCPUs (Intel Xeon).", "r²SCAN+rVV10 potentials and edges of a bulk crystal in our DFT code (16 atoms): 10 s on 16 vCPUs (AMD EPYC).", "HSE06 band edges of a bulk crystal in our DFT code (16 atoms): 14 s on 16 vCPUs (AMD EPYC).", "r²SCAN+rVV10 relaxation of a slab in our DFT code, 3 runs (78 to 238 atoms): 125 to 653 s each on 16 vCPUs (AMD EPYC, Intel Xeon).", "r²SCAN+rVV10 single point of a slab in our DFT code, 3 runs (78 to 238 atoms): 33 to 372 s each on 16 vCPUs (AMD EPYC)."]}